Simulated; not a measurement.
{"material": "P6₃/mmc Ta₃AlC₂(0001) on Pbcn CaNb₂O₆(010)", "family": "metals on semiconductors and insulators", "design": {"substrate": "CaNb2O6", "film": "Ta3AlC2", "fit": 1}, "method": "One abrupt interface between two stoichiometric slabs in vacuum, at 0 K, with the film strained to the substrate. Indices are on the axes of each space group's standard setting. Each crystal was relaxed beforehand in r²SCAN+rVV10 in VASP. The learned potential PET-MAD ranked its faces and endings, and with D3 chose the arrangement, and but for magnetic metals and some other magnets set the film's thinning and inner displacements and each slab's far face, which DFT holds as they are. r²SCAN+rVV10 in our DFT code (PAW, 480 eV, dipole correction) relaxed up to 6 Å on each side of the interface, and the same atoms of each slab alone, for up to three pairs of endings. The values are those of the pair with the highest work of separation less the cost of its two cuts, which is the potential's less what the bare slabs gain in DFT. Band edges are those of the unstrained bulk crystals in HSE06, plus any spin–orbit shift from r²SCAN in VASP, lined up by the atoms' potentials in each slab's middle, and followed to the interface along any field there.", "check_against_measurements": {"summary": "The barriers were compared with published measurements on 249 pairs, whatever face was measured and with a pair's two barriers related by its measured gap, and were 0.45 eV off for electrons and 0.53 for holes (root mean square), with the largest misses on wide gaps. Their differences between two substrates under one metal beat predicting none, though for electrons only narrowly without the gaps of over 5 eV, but those between two metals on one substrate didn't: they were 0.44 eV off against 0.38, though 70% of those measured at 0.2 eV or more had the right sign. The works were compared with those of 62 pairs, mostly from liquid drops on ceramics or glass and then raised by 28% (the median by which the solid metals' calculated surface energies exceed their liquids' measured surface tensions), and were 0.76 J/m² too high on average, most of all on nitrides, SiC and diamond, and their differences were worse than predicting none (1.04 against 0.54 J/m²). The dipole is unchecked. Where two metals' barriers were calculated to differ by 0.65 eV or more, the measured difference was typically a third of that, so a ranking of metals is the calculation's, and may not hold in real contacts. The 25 electron barriers that were calculated at 0.6 eV or less, with 1.5 eV or more for holes, were 0.5 eV too low on average. About a fifth of the library was added after this comparison: most of its magnets, ordered alloys and semimetals, every crystal of over 24 atoms, and those with Pr, Nd or a noble gas. Eleven electron barriers with those metals, seven of them Cr's, were then 0.77 eV off, or 0.43 without Cr on BN, which was 2.2 eV too low. Three more were stopped unfinished.", "properties": {"electron barrier": {"bar": "missed, with an error in a change of substrate of 0.63 eV, against a bar of 0.40 and 1.31 for predicting no change", "least_change_taken_as_resolved": "0.65 eV"}, "hole barrier": {"bar": "missed, with an error in a change of substrate of 0.80 eV, against a bar of 0.40 and 1.71 for predicting no change", "least_change_taken_as_resolved": "0.8 eV"}}, "failed": {"a barrier's change between two metals on one substrate": "an error of 0.44 eV, against a bar of 0.40 and 0.38 for predicting no change", "work of separation": "an error in a change of 1.04 J/m², against a bar of 0.45 and 0.54 for predicting no change"}}, "known_limit": "Against measurements of liquid metals on crystals with a gap, this method's works of separation did worse than predicting no change. They are those of ideal, clean faces, and can be many times the measured ones, above all on diamond, SiC and nitrides.", "warnings": ["Only those faces of CaNb₂O₆ that have small cells were tried, so it may have one of lower energy.", "Nothing tests how far the two crystals would react in time, or whether this interface could be grown. Other faces, endings or oxygen contents can give very different values."], "caution": "Some of these results are doubtful; see the notes after them.", "substrate": {"formula": "CaNb2O6", "space_group": "Pbcn", "lattice_lengths_A": [14.981, 5.737, 5.206], "face": "(010)", "cells_in_the_ending": 1, "outer_planes_before_relaxing": "O₄, Nb₂O₂ at 0.5 Å, Ca₂ at 1.0 Å, Nb₂O₂ at 1.5 Å", "on_the_relaxed_bare_face": "each element's outermost atom lies at a depth of 0.0 Å for O, 1.0 Å for Ca and 1.0 Å for Nb", "hse06_gap_eV": 5.28, "r2scan_rvv10_gap_without_spin_orbit_coupling_eV": 4.18, "spin_orbit_coupling_included": true, "bare_ionisation_energy_eV": 8.64, "bare_electron_affinity_eV": 3.35}, "film": {"formula": "Ta3AlC2", "space_group": "P6_3/mmc", "lattice_lengths_A": [3.081, 3.081, 19.154], "face": "(0001)", "cells_in_the_ending": 1, "outer_planes_before_relaxing": "Ta, C at 1.3 Å, Ta at 2.6 Å", "on_the_relaxed_bare_face": "each element's outermost atom lies at a depth of 0.0 Å for Ta, 1.3 Å for C and 7.5 Å for Al", "note": "The lattice lengths are the unstrained crystal's, and the bare levels the strained film's.", "bare_work_function_eV": 5.06}, "fit": "10 cells of Ta₃AlC₂(0001) on 1 of CaNb₂O₆(010), with [1-100] along [001], in 78.0 Å² and 246 atoms; the film is strained by −2.5% and −2.8% in the plane and +2.1% along its normal", "values": {"electron_barrier_eV": 1.04, "hole_barrier_eV": 4.24, "work_of_separation_J_per_m2": 2.5, "shortest_distance_across_A": 2.07, "interface_dipole_eV": 0.66}, "standard_errors": {}, "definitions": {"electron_barrier_eV": "The substrate's conduction edge less the Fermi level.", "hole_barrier_eV": "The Fermi level less the substrate's valence edge.", "work_of_separation_J_per_m2": "The energy to part the interface into two relaxed slabs, with the film still strained.", "shortest_distance_across_A": "The shortest distance between an atom of the substrate and one of the film.", "interface_dipole_eV": "How far joining raises the film's levels against the substrate's, from where a common vacuum level puts them."}, "search": ["the learned potential PET-MAD, with D3's dispersion, relaxed 32 placings of 2 pairs of endings, and has a work of separation of 2.83 J/m² for this one", "CaNb₂O₆ ends, before relaxing and in one cell of its face, in O₄, Nb₂O₂ at 0.5 Å, Ca₂ at 1.0 Å, Nb₂O₂ at 1.5 Å", "Ta₃AlC₂ ends, before relaxing and in one cell of its face, in Ta, C at 1.3 Å, Ta at 2.6 Å"], "other_endings": ["in the same DFT with Ta₃AlC₂ ending in Al, Ta at 2.2 Å, which ranks 0.82 J/m² behind: electron barrier 0.57 eV, hole barrier 4.72 eV, dipole +0.25 eV and work of separation 1.64 J/m², with a bare work function of 4.17 eV for Ta₃AlC₂ and Al–O nearest across (its joined cell's furthest atom, of O, moved 0.70 Å)"], "bonding": "shortest distance across 2.07 Å (Ta–O, the film's atom first); contacts within 1.17 times their covalent radii and 0.7 Å of both atoms' shortest: Ta–O 15.4 per nm² at 2.07–2.28 Å, Ta–Nb 1.3 per nm² at 2.80 Å", "structure": {"cell_A": [[5.206, 0.0, 0.0], [0.0, 14.981, 0.0], [0.0, 0.0, 51.84]], "symbols": "O O O O O O Nb Nb Ca Ca Nb Nb O O O O O O O O O O O O Nb Nb Ca Ca Nb Nb O O O O O O O O O O O O Nb Nb Ca Ca Nb Nb O O O O O O O O O O O O Nb Nb Ca Ca Nb Nb O O O O O O O O O O O O Nb Nb Ca Ca Nb Nb O O O O O O O O O O O O Nb Nb Ca Ca Nb Nb O O O O O O O O O O O O Nb Nb Ca Ca Nb Nb O O O O O O Al Ta C Ta C Ta Al Ta C Ta C Ta Al Ta C Ta C Ta Al Ta C Ta C Ta Al Ta C Ta C Ta Al Ta C Ta C Ta Al Ta C Ta C Ta Al Ta C Ta C Ta Al Ta C Ta C Ta Al Ta C Ta C Ta Al Ta C Ta C Ta Al Ta C Ta C Ta Al Ta C Ta C Ta Al Ta C Ta C Ta Al Ta C Ta C Ta Al Ta C Ta C Ta Al Ta C Ta C Ta Al Ta C Ta C Ta Al Ta C Ta C Ta Al Ta C Ta C Ta", "substrate_atoms": 126, "positions_from_the_learned_potential_A": [[2.27, 13.39, 6.82], [0.32, 1.59, 6.81], [3.01, 8.97, 7.06], [4.8, 6.01, 7.06], [4.85, 11.35, 7.25], [2.95, 3.64, 7.25], [1.14, 12.49, 7.84], [1.45, 2.49, 7.84], [1.3, 7.49, 7.82], [3.9, 14.98, 8.02], [3.77, 10.05, 8.24], [4.03, 4.93, 8.24], [2.17, 11.18, 8.76], [0.43, 3.8, 8.76], [0.38, 13.77, 8.86], [2.22, 1.21, 8.85], [0.05, 9.01, 8.9], [2.56, 5.98, 8.91], [5.18, 6.03, 9.75], [2.63, 8.95, 9.75], [4.76, 1.37, 9.88], [3.04, 13.61, 9.88], [3.14, 3.83, 10.15], [4.67, 11.15, 10.15], [1.46, 5.07, 10.46], [1.15, 9.91, 10.46], [1.3, 14.98, 10.66], [3.9, 7.49, 10.98], [4.15, 2.49, 11.13], [3.66, 12.5, 11.13], [0.61, 3.67, 11.49], [2.0, 11.31, 11.49], [2.09, 6.21, 11.68], [0.51, 8.78, 11.67], [2.68, 1.48, 11.84], [5.13, 13.5, 11.84], [2.54, 13.5, 12.62], [0.06, 1.48, 12.62], [3.09, 8.82, 12.77], [4.72, 6.16, 12.77], [4.56, 11.34, 13.02], [3.25, 3.64, 13.02], [1.04, 12.51, 13.3], [1.56, 2.47, 13.3], [1.3, 7.49, 13.52], [3.9, 0.0, 13.81], [3.64, 9.96, 14.02], [4.16, 5.02, 14.02], [1.96, 11.13, 14.31], [0.65, 3.85, 14.31], [0.49, 13.65, 14.56], [2.11, 1.33, 14.56], [5.15, 8.97, 14.71], [2.66, 6.01, 14.71], [0.06, 6.01, 15.49], [2.54, 8.97, 15.49], [4.72, 1.33, 15.64], [3.09, 13.65, 15.64], [3.25, 3.85, 15.89], [4.56, 11.13, 15.89], [1.56, 5.02, 16.17], [1.04, 9.96, 16.17], [1.3, 0.0, 16.39], [3.9, 7.49, 16.68], [4.16, 2.47, 16.89], [3.64, 12.51, 16.89], [0.65, 3.64, 17.17], [1.96, 11.34, 17.17], [2.11, 6.16, 17.42], [0.49, 8.82, 17.42], [2.66, 1.48, 17.58], [5.15, 13.5, 17.58], [2.54, 13.5, 18.36], [0.06, 1.48, 18.36], [3.09, 8.82, 18.51], [4.72, 6.16, 18.51], [4.56, 11.34, 18.76], [3.25, 3.64, 18.76], [1.04, 12.51, 19.04], [1.56, 2.47, 19.04], [1.3, 7.49, 19.25], [3.9, 0.0, 19.55], [3.64, 9.96, 19.76], [4.16, 5.02, 19.76], [1.96, 11.13, 20.04], [0.65, 3.85, 20.04], [0.49, 13.65, 20.29], [2.11, 1.33, 20.29], [5.15, 8.97, 20.44], [2.66, 6.01, 20.44], [0.05, 5.99, 21.25], [2.48, 8.97, 21.25], [4.69, 1.27, 21.5], [3.12, 13.68, 21.32], [3.23, 3.78, 21.59], [4.6, 11.17, 21.53], [1.55, 4.95, 21.86], [1.04, 10.03, 21.89], [1.39, 0.02, 22.08], [3.86, 7.48, 22.34], [4.15, 2.48, 22.68], [3.78, 12.59, 22.56], [0.58, 3.64, 22.9], [2.04, 11.36, 22.9], [2.11, 6.09, 23.11], [0.29, 9.03, 23.26], [2.72, 1.41, 23.55], [0.04, 13.58, 23.27], [2.64, 13.5, 24.02], [0.1, 1.61, 24.25], [2.95, 8.83, 24.14], [4.5, 6.48, 24.4], [4.85, 11.38, 24.24], [3.08, 3.69, 24.33], [1.25, 12.36, 24.76], [1.64, 2.47, 25.01], [1.27, 7.48, 24.63], [4.03, 14.95, 24.94], [4.02, 9.87, 25.13], [4.15, 4.94, 25.3], [2.7, 11.26, 25.57], [0.63, 4.11, 25.59], [0.51, 13.74, 25.84], [2.25, 0.98, 26.38], [4.95, 8.52, 26.38], [2.26, 7.05, 26.55], [3.98, 1.04, 45.03], [0.5, 1.05, 42.8], [4.84, 2.54, 41.51], [3.97, 1.05, 40.18], [0.5, 1.05, 38.85], [4.84, 2.54, 37.54], [3.97, 1.05, 35.29], [4.84, 2.55, 33.04], [0.51, 1.05, 31.74], [3.99, 1.06, 30.43], [4.87, 2.55, 29.05], [0.55, 1.06, 27.81], [3.98, 4.04, 45.03], [0.5, 4.04, 42.8], [4.84, 5.54, 41.51], [3.97, 4.04, 40.18], [0.5, 4.04, 38.85], [4.84, 5.54, 37.54], [3.97, 4.04, 35.29], [4.84, 5.54, 33.04], [0.5, 4.04, 31.75], [4.0, 4.04, 30.37], [4.87, 5.55, 29.07], [0.53, 4.01, 27.68], [1.38, 2.54, 45.03], [3.11, 2.54, 42.8], [2.24, 4.04, 41.51], [1.37, 2.54, 40.18], [3.11, 2.54, 38.85], [2.24, 4.04, 37.54], [1.37, 2.54, 35.29], [2.23, 4.05, 33.04], [3.11, 2.56, 31.74], [1.37, 2.57, 30.41], [2.26, 4.03, 29.04], [3.11, 2.51, 27.77], [3.98, 7.03, 45.03], [0.5, 7.04, 42.8], [4.84, 8.54, 41.51], [3.97, 7.04, 40.18], [0.5, 7.04, 38.85], [4.84, 8.54, 37.54], [3.97, 7.04, 35.29], [4.84, 8.54, 33.04], [0.52, 7.04, 31.74], [3.99, 7.03, 30.44], [4.86, 8.53, 29.12], [0.58, 7.06, 27.81], [1.38, 5.53, 45.03], [3.11, 5.54, 42.8], [2.24, 7.04, 41.51], [1.37, 5.54, 40.18], [3.11, 5.54, 38.85], [2.24, 7.04, 37.54], [1.37, 5.54, 35.29], [2.23, 7.04, 33.04], [3.11, 5.53, 31.74], [1.38, 5.52, 30.4], [2.24, 7.05, 29.16], [3.14, 5.56, 27.81], [3.98, 10.03, 45.03], [0.5, 10.03, 42.8], [4.84, 11.53, 41.51], [3.97, 10.03, 40.18], [0.5, 10.03, 38.85], [4.84, 11.53, 37.54], [3.97, 10.03, 35.29], [4.84, 11.54, 33.04], [0.49, 10.05, 31.74], [3.96, 10.06, 30.39], [4.8, 11.52, 29.02], [0.46, 10.04, 27.79], [1.38, 8.53, 45.03], [3.11, 8.54, 42.8], [2.24, 10.03, 41.51], [1.37, 8.54, 40.18], [3.11, 8.54, 38.85], [2.24, 10.03, 37.54], [1.37, 8.54, 35.29], [2.23, 10.04, 33.04], [3.11, 8.55, 31.75], [1.38, 8.58, 30.43], [2.24, 10.03, 29.03], [3.16, 8.49, 27.79], [3.98, 13.02, 45.03], [0.5, 13.03, 42.8], [4.84, 14.53, 41.51], [3.97, 13.03, 40.18], [0.5, 13.03, 38.85], [4.84, 14.53, 37.54], [3.97, 13.03, 35.29], [4.84, 14.53, 33.04], [0.49, 13.03, 31.73], [3.97, 13.01, 30.37], [4.83, 14.55, 29.08], [0.45, 13.04, 27.73], [1.38, 11.53, 45.03], [3.11, 11.53, 42.8], [2.24, 13.03, 41.51], [1.37, 11.53, 40.18], [3.11, 11.53, 38.85], [2.24, 13.03, 37.54], [1.37, 11.53, 35.29], [2.23, 13.04, 33.04], [3.09, 11.54, 31.73], [1.37, 11.54, 30.36], [2.21, 13.03, 29.04], [3.01, 11.5, 27.63], [1.38, 14.52, 45.03], [3.11, 14.53, 42.8], [2.24, 1.05, 41.51], [1.37, 14.53, 40.18], [3.11, 14.53, 38.85], [2.24, 1.05, 37.54], [1.37, 14.53, 35.29], [2.23, 1.05, 33.04], [3.1, 14.53, 31.73], [1.35, 14.51, 30.41], [2.24, 1.07, 29.14], [3.08, 14.58, 27.9]], "relaxed_positions_A": [[2.27, 13.39, 6.82], [0.32, 1.59, 6.81], [3.01, 8.97, 7.06], [4.8, 6.01, 7.06], [4.85, 11.35, 7.25], [2.95, 3.64, 7.25], [1.14, 12.49, 7.84], [1.45, 2.49, 7.84], [1.3, 7.49, 7.82], [3.9, 14.98, 8.02], [3.77, 10.05, 8.24], [4.03, 4.93, 8.24], [2.17, 11.18, 8.76], [0.43, 3.8, 8.76], [0.38, 13.77, 8.86], [2.22, 1.21, 8.85], [0.05, 9.01, 8.9], [2.56, 5.98, 8.91], [5.18, 6.03, 9.75], [2.63, 8.95, 9.75], [4.76, 1.37, 9.88], [3.04, 13.61, 9.88], [3.14, 3.83, 10.15], [4.67, 11.15, 10.15], [1.46, 5.07, 10.46], [1.15, 9.91, 10.46], [1.3, 14.98, 10.66], [3.9, 7.49, 10.98], [4.15, 2.49, 11.13], [3.66, 12.5, 11.13], [0.61, 3.67, 11.49], [2.0, 11.31, 11.49], [2.09, 6.21, 11.68], [0.51, 8.78, 11.67], [2.68, 1.48, 11.84], [5.13, 13.5, 11.84], [2.54, 13.5, 12.62], [0.06, 1.48, 12.62], [3.09, 8.82, 12.77], [4.72, 6.16, 12.77], [4.56, 11.34, 13.02], [3.25, 3.64, 13.02], [1.04, 12.51, 13.3], [1.56, 2.47, 13.3], [1.3, 7.49, 13.52], [3.9, 0.0, 13.81], [3.64, 9.96, 14.02], [4.16, 5.02, 14.02], [1.96, 11.13, 14.31], [0.65, 3.85, 14.31], [0.49, 13.65, 14.56], [2.11, 1.33, 14.56], [5.15, 8.97, 14.71], [2.66, 6.01, 14.71], [0.06, 6.01, 15.49], [2.54, 8.97, 15.49], [4.72, 1.33, 15.64], [3.09, 13.65, 15.64], [3.25, 3.85, 15.89], [4.56, 11.13, 15.89], [1.56, 5.02, 16.17], [1.04, 9.96, 16.17], [1.3, 0.0, 16.39], [3.9, 7.49, 16.68], [4.16, 2.47, 16.89], [3.64, 12.51, 16.89], [0.65, 3.64, 17.17], [1.96, 11.34, 17.17], [2.11, 6.16, 17.42], [0.49, 8.82, 17.42], [2.66, 1.48, 17.58], [5.15, 13.5, 17.58], [2.54, 13.5, 18.36], [0.06, 1.48, 18.36], [3.09, 8.82, 18.51], [4.72, 6.16, 18.51], [4.56, 11.34, 18.76], [3.25, 3.64, 18.76], [1.04, 12.51, 19.04], [1.56, 2.47, 19.04], [1.3, 7.49, 19.25], [3.9, 0.0, 19.55], [3.64, 9.96, 19.76], [4.16, 5.02, 19.76], [1.96, 11.13, 20.04], [0.65, 3.85, 20.04], [0.49, 13.65, 20.29], [2.11, 1.33, 20.29], [5.15, 8.97, 20.44], [2.66, 6.01, 20.44], [0.05, 5.99, 21.23], [2.49, 8.98, 21.22], [4.68, 1.28, 21.49], [3.1, 13.68, 21.3], [3.21, 3.78, 21.6], [4.61, 11.17, 21.53], [1.55, 4.94, 21.88], [1.04, 10.04, 21.92], [1.37, 0.02, 22.14], [3.87, 7.49, 22.35], [4.13, 2.46, 22.7], [3.75, 12.6, 22.56], [0.54, 3.68, 22.91], [2.08, 11.33, 22.88], [2.12, 6.1, 23.13], [0.32, 8.97, 23.22], [2.69, 1.41, 23.53], [-0.03, 13.6, 23.26], [2.59, 13.51, 23.99], [0.09, 1.6, 24.23], [2.98, 8.84, 24.15], [4.53, 6.45, 24.37], [4.94, 11.32, 24.24], [3.07, 3.65, 24.37], [1.24, 12.39, 24.85], [1.58, 2.51, 25.05], [1.28, 7.51, 24.66], [3.97, 14.96, 24.92], [3.99, 9.9, 25.19], [4.16, 4.93, 25.28], [2.75, 11.33, 25.59], [0.67, 4.18, 25.6], [0.38, 13.74, 25.82], [2.24, 0.98, 26.36], [4.94, 8.51, 26.39], [2.24, 7.01, 26.57], [4.0, 1.02, 45.03], [0.52, 1.02, 42.81], [4.86, 2.52, 41.52], [3.99, 1.02, 40.19], [0.52, 1.02, 38.86], [4.86, 2.52, 37.55], [3.99, 1.02, 35.3], [4.85, 2.53, 33.04], [0.52, 1.03, 31.75], [3.99, 1.02, 30.44], [4.88, 2.53, 29.07], [0.54, 1.04, 27.8], [4.0, 4.01, 45.03], [0.52, 4.02, 42.81], [4.86, 5.52, 41.52], [3.99, 4.02, 40.19], [0.52, 4.02, 38.86], [4.86, 5.52, 37.55], [3.99, 4.02, 35.3], [4.85, 5.52, 33.04], [0.52, 4.02, 31.75], [4.0, 4.03, 30.4], [4.88, 5.52, 29.1], [0.54, 4.0, 27.73], [1.4, 2.52, 45.03], [3.12, 2.52, 42.81], [2.26, 4.02, 41.52], [1.39, 2.52, 40.19], [3.12, 2.52, 38.86], [2.25, 4.02, 37.55], [1.38, 2.52, 35.3], [2.25, 4.02, 33.04], [3.12, 2.53, 31.75], [1.38, 2.53, 30.42], [2.26, 4.02, 29.07], [3.14, 2.52, 27.78], [4.0, 7.01, 45.03], [0.52, 7.02, 42.81], [4.86, 8.51, 41.52], [3.99, 7.02, 40.19], [0.52, 7.02, 38.86], [4.86, 8.51, 37.55], [3.99, 7.02, 35.3], [4.85, 8.52, 33.04], [0.53, 7.02, 31.76], [4.0, 7.03, 30.47], [4.87, 8.52, 29.12], [0.56, 7.03, 27.83], [1.4, 5.51, 45.03], [3.12, 5.52, 42.81], [2.26, 7.02, 41.52], [1.39, 5.52, 40.19], [3.12, 5.52, 38.86], [2.25, 7.02, 37.55], [1.38, 5.52, 35.3], [2.25, 7.02, 33.04], [3.12, 5.51, 31.76], [1.39, 5.51, 30.43], [2.25, 7.04, 29.15], [3.16, 5.55, 27.82], [4.0, 10.01, 45.03], [0.52, 10.01, 42.81], [4.86, 11.51, 41.52], [3.99, 10.01, 40.19], [0.52, 10.01, 38.86], [4.86, 11.51, 37.55], [3.99, 10.01, 35.3], [4.85, 11.52, 33.04], [0.51, 10.03, 31.74], [3.98, 10.04, 30.4], [4.82, 11.52, 29.03], [0.5, 10.01, 27.81], [1.4, 8.51, 45.03], [3.12, 8.51, 42.81], [2.26, 10.01, 41.52], [1.39, 8.51, 40.19], [3.12, 8.51, 38.86], [2.25, 10.01, 37.55], [1.38, 8.51, 35.3], [2.25, 10.02, 33.04], [3.13, 8.53, 31.75], [1.38, 8.54, 30.46], [2.26, 10.02, 29.06], [3.15, 8.48, 27.81], [4.0, 13.0, 45.03], [0.52, 13.01, 42.81], [4.86, 14.51, 41.52], [3.99, 13.01, 40.19], [0.52, 13.01, 38.86], [4.86, 14.51, 37.55], [3.99, 13.01, 35.3], [4.85, 14.51, 33.04], [0.51, 13.01, 31.74], [3.98, 13.01, 30.37], [4.84, 14.53, 29.07], [0.49, 13.03, 27.76], [1.4, 11.5, 45.03], [3.12, 11.51, 42.81], [2.26, 13.01, 41.52], [1.39, 11.51, 40.19], [3.12, 11.51, 38.86], [2.25, 13.01, 37.55], [1.38, 11.51, 35.3], [2.25, 13.01, 33.04], [3.11, 11.52, 31.74], [1.39, 11.53, 30.38], [2.23, 13.01, 29.06], [3.04, 11.48, 27.68], [1.4, 14.5, 45.03], [3.12, 14.51, 42.81], [2.26, 1.02, 41.52], [1.39, 14.51, 40.19], [3.12, 14.51, 38.86], [2.25, 1.02, 37.55], [1.38, 14.51, 35.3], [2.25, 1.03, 33.04], [3.12, 14.51, 31.74], [1.36, 14.51, 30.42], [2.25, 1.05, 29.12], [3.08, 14.57, 27.88]], "largest_force_eV_per_A": 0.053}, "notes_on_the_results": {"warnings": ["The crystals have begun to react or mix, and the values include that. These atoms have lost at least half of their shortest bonds to their own crystal, and are bonded to the other: 1 O of CaNb₂O₆ (from Nb to Ta)."]}, "run_times": ["structure search with the learned potential PET-MAD and D3 (246 atoms): 593 s on 16 vCPUs (AMD EPYC).", "r²SCAN+rVV10 potentials and edges of a bulk crystal in our DFT code (36 atoms): 12 s on 16 vCPUs (AMD EPYC).", "HSE06 band edges of a bulk crystal in our DFT code (36 atoms): 21 s on 60 vCPUs (AMD EPYC).", "r²SCAN+rVV10 relaxation of a slab in our DFT code, 5 runs (120 to 246 atoms): 100 to 1,904 s each on 16 vCPUs (AMD EPYC).", "r²SCAN+rVV10 single point of a slab in our DFT code, 2 runs (246 atoms): 299 to 450 s each on 60 vCPUs (Intel Xeon).", "r²SCAN+rVV10 single point of a slab in our DFT code, 3 runs (120 to 126 atoms): 51 to 207 s each on 16 vCPUs (AMD EPYC)."]}